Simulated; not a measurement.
{"property": "migration barrier, by several methods", "host": "SiGe", "host_structure": "ordered zinc-blende", "defect": "interstitial Mn", "charge": 0, "unpaired_electrons": 3, "definition": "The highest point of the lowest path that was found on which the guest can travel without end in at least one direction, counted from the defect's lowest form (a form is a relaxed local minimum), at a fixed charge and spin. As for diffusion in equilibrium, the path needn't pass through that form, though a guest that starts there has to get out of it first. The guest may take a host atom's site while that atom stays beside it (within 3.3 Å for the lowest form, unless the path has a lower one, and about 4.7 Å on the way, or 0.3 Å more in the larger cell). It leaves out the energy to form the defect, and any trapping at others. That path is r²SCAN's, for travel in all three dimensions. A rough first look in r²SCAN tried the charges +2, +1 and 0. This one was taken as the lowest of those over part of the gap. It needn't be the stable one at a given Fermi level.", "in_every_method": "The structures are r²SCAN's, in fixed supercells on the host's r²SCAN lattice, and the other methods' values are at those. A method shares the doubts of those that it builds on. There is no zero-point, thermal or spin–orbit term, and the two functionals have no added dispersion term. The number of unpaired electrons is held.", "check_against_measurements": "The measured barriers were of guests and vacancies, mostly in silicon, all under 2.1 eV, and none of a halogen. RPA+ and CCSD(T) came no nearer than r²SCAN. The search can miss a lower form or path, which no later method would mend, and a measured barrier can include trapping or be along a harder direction.", "methods": [{"method": "r²SCAN", "program": "dft", "how": "Plane-wave PAW DFT, on the host's r²SCAN lattice, with the supercell fixed and all atoms free. Forms were relaxed from many starts and joined by climbing-image elastic bands, in r²SCAN at 420 eV, in 64 sites with 2×2×2 k-points. The search then went on from its low forms and hops in 216 sites with one mean-value k-point. In all it took 118 relaxations and 49 bands in r²SCAN. r²SCAN's barrier is from single points on the deciding structures, at 520 eV with 2×2×2 k-points. Those runs were made earlier, and aren't among the times below.", "known_error": "It missed 20 measured barriers in covalent semiconductors by 0.11 eV on average (at worst 0.75 too low).", "barrier_eV": 0.59}, {"method": "HSE06", "program": "dft", "how": "r²SCAN's value, plus the change from r²SCAN to HSE06 in self-consistent single points, in 64 sites at 520 eV with 2×2×2 k-points.", "known_error": "It missed 20 measured barriers in covalent semiconductors by 0.14 eV on average (at worst 0.76 too low).", "barrier_eV": 0.6}, {"method": "RPA+ on r²SCAN's orbitals", "program": "dft", "how": "r²SCAN's value, plus the change from r²SCAN to exact exchange with random-phase correlation and a local short-range correction, evaluated once on r²SCAN's orbitals. That is for the whole cell of 64 sites at 500 eV, without the cores' correlation, at the one k-point (½, ½, 0).", "known_error": "It missed 19 measured barriers in covalent semiconductors by 0.11 eV on average (at worst 0.78 too low). Another k-point moved its change by up to 0.24 eV in a test with a small gap, and by 0.03 or less in four others.", "barrier_eV": 0.58, "each_run_with_its_scf": ["24.6 minutes on 32 vCPUs, with 23 GiB", "22.8 minutes on 32 vCPUs, with 23 GiB"]}, {"method": "RPA+ on HSE06's orbitals", "program": "dft", "how": "HSE06's value, plus the change from HSE06 to exact exchange with random-phase correlation and a local short-range correction, evaluated once on HSE06's orbitals. That is for the whole cell of 64 sites at 500 eV, without the cores' correlation, at the one k-point (½, ½, 0).", "known_error": "It missed 20 measured barriers in covalent semiconductors by 0.11 eV on average (at worst 0.77 too low). Other k-points moved its change by up to 0.05 eV in five hops in Si and Ge.", "barrier_eV": 0.58, "each_run_with_its_scf": ["31.6 minutes on 32 vCPUs, with 33 GiB", "35.1 minutes on 32 vCPUs, with 33 GiB"]}, {"method": "CCSD(T) embedded in RPA+", "program": "dft", "how": "The value in RPA+ on HSE06's orbitals, plus the change when coupled cluster with singles, doubles and perturbative triples replaces it for a region around the defect, in the same cell and at the same k-point. It keeps about 8 to 11 virtual natural orbitals for each occupied one, with an MP2 correction for more. The rest of the crystal stays in RPA+.", "known_error": "It missed 20 measured barriers in covalent semiconductors by 0.11 eV on average (at worst 0.73 too low). A larger region or more virtual orbitals moved it by up to 0.03 eV in five simple closed-shell hops.", "why_null": "It wasn't run, since a region of whole shells, with all the nearest neighbours of the atoms that change, would have over about 33 occupied orbitals, the limit that was set for these machines' memory.", "barrier_eV": null}], "structures": {"about": "r²SCAN's places in the smaller cell, in Å, of the atoms near the change, at the minimum and then at the saddle, where like atoms are paired by nearness. The saddle needn't lie beside the minimum, so the arrows needn't show a single hop, and an atom's periodic image may be nearer to the guest than the place that is shown.", "unit_cell_ang": [[5.545, 0.0, 0.0], [0.0, 5.545, 0.0], [0.0, 0.0, 5.545]], "supercell_ang": [[0.0, 0.0, 11.09], [11.09, 0.0, 0.0], [0.0, 11.09, 0.0]], "atoms": ["Mn 0.00 0.00 0.00 → -0.94 -0.99 -0.94", "Ge 0.01 -0.01 -2.67 → 0.08 0.01 -2.87", "Ge 0.02 -2.80 0.05 → 0.09 -2.93 0.06", "Si -1.39 -1.37 1.45 → -1.41 -1.37 1.44", "Si 1.37 1.39 1.45 → 1.38 1.38 1.43", "Si 1.47 -1.46 -1.34 → 1.44 -1.37 -1.30", "Si -1.45 1.45 -1.31 → -1.43 1.40 -1.31", "Ge -2.83 0.02 0.06 → -2.93 0.09 0.13", "Ge 2.81 -0.02 0.05 → 2.81 0.01 0.07", "Ge -0.02 2.84 0.06 → -0.01 2.76 0.05", "Ge 0.00 0.01 2.90 → 0.00 0.00 2.82", "Ge -2.78 -2.77 -2.71 → -2.74 -2.73 -2.67", "Si -1.38 -1.38 -4.08 → -1.37 -1.39 -4.16", "Si -1.39 -4.16 -1.33 → -1.37 -4.22 -1.33", "Si -4.17 -1.39 -1.33 → -4.19 -1.37 -1.31"]}, "run_times": ["r²SCAN single point, in the DFT code, 2 runs (65 atoms): 86 to 105 s each on 16 vCPUs (Intel Xeon).", "HSE06 single point, in the DFT code, 2 runs (65 atoms): 466 to 478 s each on 16 vCPUs (AMD EPYC).", "RPA+ single point on r²SCAN's orbitals, in the DFT code, 2 runs (65 atoms): 1,368 to 1,476 s each on 32 vCPUs (AMD EPYC).", "RPA+ single point on HSE06's orbitals, in the DFT code, 2 runs (65 atoms): 1,898 to 2,108 s each on 32 vCPUs (AMD EPYC)."]}